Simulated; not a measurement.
{"formula": "Rb4EuBr6", "space_group": "R-3c", "property": "effective masses", "method": {"name": "r²SCAN+rVV10 without spin–orbit coupling or phonons, as the bare bands' conductivity masses, averaged over each edge's carriers at 300 K", "program": "The DFT code and BoltzTraP2 26.3.1", "known_error": "We have no test on magnets or on bands as narrow as its holes', whose masses depend strongly on the functional, and whose real carriers often hop as small polarons."}, "notes": ["A carrier's mass is the harmonic mean over directions.", "The distance to the next band is the least at one k-point, among the states within 0.1 eV of the edge.", "A density-of-states mass is that of one band with both spins which would hold as many carriers.", "Spin–orbit coupling on its heavy atoms can change the masses markedly.", "The moments are held in their order, which a real crystal may have lost at 300 K. Another order, even of nearly the same energy, can halve or double a heavy mass.", "Values are capped at 50 mₑ. A heavier mass is only rough, and the interpolation's noise can make it far too light.", "r²SCAN+rVV10 puts europium's filled 4f states too high, so the holes here may be theirs where a real crystal's aren't.", "Coordinates of k are in the reciprocal axes of the conventional cell.", "The remaining notes are on the crystal's structure and ground state.", "r²SCAN can make the volume of a compound of divalent Eu 5% too small.", "r²SCAN puts europium's filled 4f states too high, so the real gap may be much wider than r²SCAN's.", "r²SCAN+rVV10 can choose the wrong magnetic order, or give one to a crystal that really has none."], "caution": "Some of these results are doubtful; see the notes after them.", "structure": {"cell": {"a": 13.194, "c": 16.422}, "sites": [["Rb", "6a", 0, 0, 0.25], ["Rb", "18e", 0.3781, 0, 0.25], ["Eu", "6b", 0, 0, 0], ["Br", "36f", 0.0319, 0.198, 0.3942]], "relaxed_in": "r²SCAN+rVV10", "starting_structure": "a guess, made by putting other elements into another crystal's structure, and relaxing or resizing it with learned potentials"}, "values": {"electron_mass_mₑ": 0.37, "electron_masses_by_direction_mₑ": {"in the ab plane": 0.39, "along c": 0.35}, "electron_density_of_states_mass_mₑ": 0.25, "effective_density_of_conduction_states_at_300_K_per_cm3": 3e+18, "conduction_bottom_at": "Γ", "distance_to_the_next_conduction_band_of_its_spin_eV": 0.78, "distance_to_the_conduction_bottom_of_the_other_spin_eV": 0.06, "hole_mass_mₑ": "over 50", "hole_masses_by_direction_mₑ": {"in the ab plane": "over 50", "along c": "over 50"}, "hole_density_of_states_mass_mₑ": 41, "effective_density_of_valence_states_at_300_K_per_cm3": 6.7e+21, "valence_top_at": "zone-boundary point k = (0, 0.5, 1)", "distance_to_the_next_valence_band_of_its_spin_eV": 0.0, "distance_to_the_valence_top_of_the_other_spin_eV": "over 3"}, "ground_state": {"method": "r²SCAN+rVV10", "program": "dft", "energy_above_hull_meV_per_atom": 9, "magnetic_order": "ferromagnetic", "kind_of_order_is_decided_in_this_method": false}, "notes_on_the_results": {"notes": ["The valence band comes within 0.02 eV of its top at Γ too.", "Holes, whose edge lies at the zone-boundary point k = (0, 0.5, 1): 1400 mₑ in the ab plane and 670 along c, with a harmonic mean of 1000. Their band comes within 0.02 eV of that edge at Γ, where the gap counts as direct. Their density-of-states mass, that of one band with both spins which would hold as many carriers as all their valleys do, is 41.5 mₑ. At the edge's own wavevector, the next band of its spin lies 0.01 eV lower. Among the states within 0.1 eV of the edge, that vertical distance falls to zero. The other spin's edge lies about 3.78 eV lower.", "The gap of these bands, 1.06 eV, is well under HSE06's, 3.07, so their edges may be other states than the real ones, or have other shapes.", "The interpolation failed our checks on a uniform k-mesh of 80 points, so these masses are from one of 500, with any finer points near the band edges.", "The remaining notes are on the crystal's structure and ground state.", "The magnetic order is undecided, since the lowest states are too close to rank with confidence. The spins lie 8.1 Å or more apart and hardly couple, so they would be paramagnetic at all but the lowest temperatures."]}, "run_times": {"this_property": ["r²SCAN+rVV10 single point with band energies, 19 runs (22 atoms, 4×4×4 k-mesh, spin-polarised): from 22 s (bands at 1 k-point) to 4.1 min (bands at 320 k-points) on 16 vCPUs (Intel Xeon), summing to 35 min.", "BoltzTraP2, band interpolation and Boltzmann transport, 3 runs (22 atoms, 16 bands): from 9 s (82 irreducible k-points) to 48 s (691 irreducible k-points) on 4 vCPUs (AMD EPYC), summing to 76 s.", "Together these used 9.5 vCPU-hours."]}}